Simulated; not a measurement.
{"property": "cleavage", "host": "C", "host_structure": "graphitic", "plane": "(1 0 -1 0)", "series": ["The cleavage of graphitic C", "The cleavage of graphitic crystals on (1 0 -1 0)"], "definition": "The work of separation is the energy to part the crystal at a cut, per unit area, and so is the sum of the two new faces' energies. The rigid one moves the two sides apart with no atom relaxed, and the traction is its slope with the opening. The cut is the one with the lowest relaxed work that was found in the plane's own cell, and the lowest work also counts any wider cell that was searched. Griffith's toughness is the stress intensity at which a sharp mode-I crack on this plane releases the lowest work, by anisotropic elasticity in plane strain. It is given as a range over the directions of the crack's front. It leaves out lattice trapping and plastic flow, so a ductile metal's real toughness is far higher. The z axis is the plane's normal, so a slab's upper face is (1 0 -1 0).", "method": "r²SCAN+rVV10 in VASP 6.6.1 (a patched build), on 32 atoms that are 17.0 Å thick, in a cell of 2.46 × 6.67 Å, with about 12.5 Å of vacuum once they're apart. The learned potential PET-MAD ranked 8 cuts of the plane's own cell, and searched the lowest for other forms, in 46 relaxations from shakes and bursts of heat. It searched 3 doubled cells likewise, for reconstructions and stepped cuts, in 366 more. r²SCAN+rVV10 then relaxed the starts that are listed, and every value and structure here is DFT's. No atom was added or removed, and a reconstruction of a longer period would be missed. Proposed forms in which a layer peels off, or a whole dense plane of a clean face slides onto other sites, were left out, since in a metastable crystal they begin another phase. The slab's middle, with 10 of its atoms, was held as in the crystal. The rest was relaxed on 48 k-points, and the energy is on 128 k-points, with Methfessel–Paxton smearing of 0.2 eV and, where its faces differ, a dipole correction. A relaxation had that only if the slab has a gap and its two vacuum levels differ by over 1 eV. The closed cell has the same points in the plane, and its cut was opened by lengthening its third vector, with fewer points along that as it opens, which can move the curve's tail by up to 3% of the work. All values are from plane waves to 600 eV and the PAW dataset C_GW_new. Stresses were corrected for the basis's Pulay stress. Moments, parallel on each face, were tried on the atoms that lose bonds, in the rigid cut and in any low slab with a gap under 0.6 eV. A magnetic state is given if it's over 4 meV lower, so where moments are just setting in, a traction can be too high by a few per cent of the peak. rev-vdW-DF2 and optB88-vdW repeated the key energies, and the traction at r²SCAN+rVV10's peak, as single points on its structures, strained to their own lattices. The other functionals had the starting moments of r²SCAN+rVV10's magnetic states, and tried no others. Bader's charges are from critic2. Its grid moves them by up to 0.07 e among the perfect crystal's like atoms, whose mean is given. Neighbours are listed out to 1.73 Å, or to 1.22 times the nearest one's distance if that is more, and gaps are those on the k-mesh. There is no spin–orbit coupling, zero-point motion or temperature.", "known_errors": "On the cases calculated so far, the main method missed its check against published measurements, most of them taken from abstracts or at second hand: Griffith's toughness was off by 31% (0.18 MPa√m) at the median of 37 measured planes of brittle crystals, and too low in 25, and the order was right in 92% of the pairs whose measurements differ by over 30%. The plane of lowest toughness was one that is seen to cleave most readily in 36 of 47 crystals. In a sample of planes, a finer k-mesh or a thicker slab moved the work by under 1%, but by 3% where a face reconstructs deeply. Single points in a second code, our DFT code, on the same structures gave most works within 2%, and all within about 4%. With dispersion a slab still attracts its images: twice the vacuum raised such functionals' works by up to 0.013 J/m², which is 3% of a layered crystal's. A harder search of the wider cells was then added wherever a wider form competes, except in metallic elements, but such a plane may have a still lower one. The traction is that of the cut of the lowest rigid work, and on the learned potential another cut's peak is over 10% lower in 4% of planes. ", "doubts": ["Some of these results are doubtful; see the notes after them."], "rigid_work_of_separation_J_per_m2": {"r2SCAN+rVV10": 11.85, "rev-vdW-DF2": 12.41, "optB88-vdW": 12.15}, "relaxed_work_of_separation_J_per_m2": {"r2SCAN+rVV10": 6.44, "rev-vdW-DF2": 6.04, "optB88-vdW": 6.08}, "agreement_on_the_lowest_work": "The methods span 0.4 J/m², or 6% of their mean size.", "peak_traction_GPa": {"r2SCAN+rVV10": 112.6, "rev-vdW-DF2": 106.5, "optB88-vdW": 104.4}, "agreement_on_the_traction": "The methods span 8.2 GPa, or 8% of their mean size.", "opening_at_the_peak_r2SCAN+rVV10_ang": 0.45, "Griffith_toughness_r2SCAN+rVV10_MPa_sqrt_m": [0.95, 2.64], "stiffness_along_the_normal_r2SCAN+rVV10_GPa": 1111, "cut": {"bonds_broken_in_the_cell": "2 C–C of 1.42 Å", "outermost_atoms": "1 C on both faces", "shape": "it shares one atomic plane's atoms between the sides", "bonds_broken_per_nm2": 12.2, "rigid_work_per_broken_bond_r2SCAN+rVV10_eV": 6.05}, "perfect_crystal_r2SCAN+rVV10": {"space_group": "P6_3/mmc (194)", "conventional_cell_to_which_the_indices_refer": {"a_ang": 2.455, "c_ang": 6.667, "gamma": 120.0}, "atoms": [{"element": "C", "neighbours_ang": "3 C at 1.417", "bader_charge_e": 0.0}]}, "rigid_opening_r2SCAN+rVV10": {"columns": ["opening_ang", "energy_J_per_m2", "traction_GPa", "largest_moment_muB"], "rows": ["0 | 0.0 | -0.04 | –", "0.15 | 0.675 | 78.6 | –", "0.3 | 2.11 | 107.3 | –", "0.45 | 3.777 | 112.6 | –", "0.6 | 5.426 | 106.1 | 0.12", "0.8 | 7.397 | 90.6 | 0.23", "1.05 | 9.327 | 60.0 | 0.49", "1.4 | 10.661 | 23.3 | 0.7", "1.9 | 11.339 | 7.51 | 0.76", "2.6 | 11.637 | 2.28 | 0.78", "3.6 | 11.764 | 0.71 | 0.78", "apart | 11.852 | – | 0.78"]}, "starts_on_the_coarser_mesh_r2SCAN+rVV10": [{"start": "the rigid cut", "work_J_per_m2": 13.87}, {"start": "the potential's lowest", "work_J_per_m2": 6.44, "ended": "as the one given"}, {"start": "a shake of the best", "work_J_per_m2": 6.44}], "relaxed_slab_r2SCAN+rVV10": {"work_function_eV": 4.5, "outermost_atoms_of_either_face": [{"element": "C", "depth_ang": 0.0, "moved_outwards_ang": -0.93, "moved_sideways_ang": 1.62, "neighbours_ang": "3 C at 1.426", "bader_charge_e": -0.02}, {"element": "C", "depth_ang": 0.15, "moved_outwards_ang": -0.37, "moved_sideways_ang": 0.91, "neighbours_ang": "3 C at 1.426", "bader_charge_e": -0.02}, {"element": "C", "depth_ang": 0.62, "moved_outwards_ang": -0.13, "moved_sideways_ang": 0.43, "neighbours_ang": "3 C at 1.424", "bader_charge_e": 0.03}, {"element": "C", "depth_ang": 1.23, "moved_outwards_ang": -0.03, "moved_sideways_ang": 0.02, "neighbours_ang": "3 C at 1.422", "bader_charge_e": -0.03}, {"element": "C", "depth_ang": 1.92, "moved_outwards_ang": -0.01, "moved_sideways_ang": 0.21, "neighbours_ang": "3 C at 1.419", "bader_charge_e": 0.06}], "structure": {"cell_ang": [[2.455, 0.0, 0.0], [0.0, 6.667, 0.0], [0.0, 0.0, 29.5]], "atoms_ang": ["C 1.227 -4.566 7.800", "C 1.227 -3.286 7.176", "C 2.455 -4.963 8.402", "C 0.000 -2.574 7.324", "C 2.455 -5.190 9.799", "C 2.455 -1.650 8.407", "C 3.682 -5.164 10.512", "C 1.227 -1.456 9.098", "C 3.682 -5.053 11.920", "C 3.682 -1.455 10.511", "C 4.910 -4.999 12.628", "C 2.455 -1.534 11.220", "C 4.910 -4.999 14.046", "C 4.910 -1.665 12.628", "C 6.137 -4.999 14.755", "C 3.682 -1.665 13.337", "C 6.137 -4.999 16.172", "C 6.137 -1.665 14.755", "C 7.365 -4.999 16.881", "C 4.910 -1.665 15.463", "C 7.365 -5.131 18.289", "C 7.365 -1.665 16.881", "C 8.592 -5.209 18.998", "C 6.137 -1.611 17.589", "C 8.592 -5.209 20.412", "C 8.592 -1.500 18.998", "C 9.820 -5.014 21.102", "C 7.365 -1.474 19.711", "C 9.820 -4.090 22.185", "C 9.820 -1.701 21.107", "C 11.048 -3.378 22.334", "C 8.592 -2.098 21.709"]}}, "notes_on_the_results": {"doubts": ["The clean slab's relaxation reaches its held middle, whose bonds changed by up to 0.2% and whose forces reach 0.5 eV/Å. So a thicker slab may give a lower work.", "Even in the plane's own cell, the clean faces are a reconstruction that the search found, and which may need heat to form. Relaxed as they were cut, their work without spin is 7.42 J/m², or 115%, higher."]}, "run_times": ["r²SCAN+rVV10 relaxation of the crystal, in VASP (4 atoms): 260 s on 16 vCPUs (AMD EPYC).", "a search of cuts and their faces on the learned potential PET-MAD (32 atoms): 104 s on 16 vCPUs (Intel Xeon).", "r²SCAN+rVV10 relaxation of a slab, in VASP, 2 runs (32 atoms): 505 to 591 s each on 32 vCPUs (Intel Xeon).", "r²SCAN+rVV10 trial of moments, in VASP (32 atoms): 604 s on 32 vCPUs (AMD EPYC).", "r²SCAN+rVV10 relaxation of a slab, from a shake, in VASP (32 atoms): 2,359 s on 32 vCPUs (AMD EPYC).", "r²SCAN+rVV10 single point of the closed cell, in VASP (32 atoms): 214 s on 32 vCPUs (AMD EPYC).", "r²SCAN+rVV10 single point of a slab, in VASP, 2 runs (32 atoms): 594 to 1,660 s each on 32 vCPUs (AMD EPYC, Intel Xeon).", "r²SCAN+rVV10 single point of a partly opened cut, in VASP, 10 runs (32 atoms): 340 to 2,379 s each on 32 vCPUs (AMD EPYC, Intel Xeon).", "rev-vdW-DF2 relaxation of the crystal, in VASP (4 atoms): 68 s on 16 vCPUs (AMD EPYC).", "rev-vdW-DF2 single point of the closed cell, in VASP (32 atoms): 130 s on 32 vCPUs (AMD EPYC).", "rev-vdW-DF2 single point of a slab, in VASP, 2 runs (32 atoms): 301 to 825 s each on 32 vCPUs (AMD EPYC, Intel Xeon).", "rev-vdW-DF2 single point of a partly opened cut, in VASP (32 atoms): 277 s on 32 vCPUs (AMD EPYC).", "optB88-vdW relaxation of the crystal, in VASP (4 atoms): 70 s on 16 vCPUs (AMD EPYC).", "optB88-vdW single point of the closed cell, in VASP (32 atoms): 139 s on 32 vCPUs (Intel Xeon).", "optB88-vdW single point of a slab, in VASP, 2 runs (32 atoms): 376 to 1,291 s each on 32 vCPUs (AMD EPYC).", "optB88-vdW single point of a partly opened cut, in VASP (32 atoms): 347 s on 32 vCPUs (AMD EPYC).", "a search of faces in a wider cell on the learned potential PET-MAD, 3 runs (64 atoms): 917 to 969 s each on 16 vCPUs (AMD EPYC).", "r²SCAN+rVV10 phonons and stiffness of the unstrained crystal, in VASP (32 atoms): 1,464 s on 32 vCPUs (AMD EPYC)."]}